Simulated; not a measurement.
{"series": "Selective deposition: Ru(EtCp)₂ [bis(ethylcyclopentadienyl)ruthenium] on a layer of each inhibitor on bare Co(0001)", "what_changes": "the inhibitor", "about": "These values are gathered from the members' own records, and the series may have further members that aren't given here. A pair of members is compared in the methods that have both. The methods disagree on it if two put it in opposite orders, each by more than any stated margin, and it's otherwise too close to tell if one is within that margin. Signs are counted likewise. A percentage is null where the mean size is within the margin. Agreement between methods doesn't show that they're right.", "quantities": [{"quantity": "the whole precursor's adsorption energy on the full layer, in eV", "methods_and_checks": ["Plane-wave PAW DFT on slabs in the DFT code. Learned potentials proposed the structures, r²SCAN+rVV10 converged them, and any other method is a single point on those. Energies have no zero-point terms. Each member has the fastest of its searched reactions, by transition-state theory at 250 °C and 10 Pa, so the sort can change along the series. A product can fall back until its by-product leaves, or until a further step uses it up, which is assumed to take a second. An H atom that splits off an arriving molecule on a metal is assumed not to return. The layer is one packing in a small periodic cell, on an ideal slab, and a missing molecule repeats in every cell. A real layer has a range of gaps, and boundaries and dirt, and can spread aside to make room. A co-reactant can also change it, as by hydrolysing a silane's remaining ligands. So these numbers don't say whether a real film grows. No barrier in a layer has been checked against a measurement. Forty cases on layers were searched again, from another seed and with twice the effort. In r²SCAN+rVV10, 76 bound states moved by 0.06 eV on average (5% of the binding), and three were lower by 0.2 to 0.9 eV. 126 reactions' tops moved by 0.15 eV (13% of their mean distance from the gas's level): 12 were lower by 0.2 to 1.3 eV, and 14 higher by 0.2 to 1.0. So the fastest rate at 250 °C moved over a hundredfold on 17 of 75 faces. Both searches share their potentials and their rules for sites, and can miss the same path. These are calculated steps on ideal slabs, and no forecast of whether or where a film grows, even where the methods agree. A rule that we built on such steps called 22 of 50 published cases of selective deposition rightly (44%), where always saying “no selectivity” gets 25."], "members": [{"member": "AcOH [acetic acid]", "r²SCAN+rVV10": -0.5, "rev-vdW-DF2": -0.57, "optB88-vdW": -0.79}, {"member": "EtOH [ethanol]", "r²SCAN+rVV10": -0.64, "rev-vdW-DF2": -0.55, "optB88-vdW": -0.79}, {"member": "Hacac [acetylacetone (enol)]", "r²SCAN+rVV10": -0.78, "rev-vdW-DF2": -0.66, "optB88-vdW": -0.95}, {"member": "SiMe₃(NMe₂) [(dimethylamino)trimethylsilane]", "r²SCAN+rVV10": -0.89, "rev-vdW-DF2": -0.79, "optB88-vdW": -1.1}, {"member": "aniline", "r²SCAN+rVV10": -0.87, "rev-vdW-DF2": -1.0, "optB88-vdW": -1.29}, {"member": "butanal", "r²SCAN+rVV10": -0.51, "rev-vdW-DF2": -0.45, "optB88-vdW": -0.68}, {"member": "hexyne [3-hexyne]", "r²SCAN+rVV10": -0.75, "rev-vdW-DF2": -0.63, "optB88-vdW": -0.9}]}, {"quantity": "the energy of the fastest reaction's top on the full layer, from the reactants, in eV", "methods_and_checks": ["Plane-wave PAW DFT on slabs in the DFT code. Learned potentials proposed the structures, r²SCAN+rVV10 converged them, and any other method is a single point on those. Energies have no zero-point terms. Each member has the fastest of its searched reactions, by transition-state theory at 250 °C and 10 Pa, so the sort can change along the series. A product can fall back until its by-product leaves, or until a further step uses it up, which is assumed to take a second. An H atom that splits off an arriving molecule on a metal is assumed not to return. The layer is one packing in a small periodic cell, on an ideal slab, and a missing molecule repeats in every cell. A real layer has a range of gaps, and boundaries and dirt, and can spread aside to make room. A co-reactant can also change it, as by hydrolysing a silane's remaining ligands. So these numbers don't say whether a real film grows. No barrier in a layer has been checked against a measurement. Forty cases on layers were searched again, from another seed and with twice the effort. In r²SCAN+rVV10, 76 bound states moved by 0.06 eV on average (5% of the binding), and three were lower by 0.2 to 0.9 eV. 126 reactions' tops moved by 0.15 eV (13% of their mean distance from the gas's level): 12 were lower by 0.2 to 1.3 eV, and 14 higher by 0.2 to 1.0. So the fastest rate at 250 °C moved over a hundredfold on 17 of 75 faces. Both searches share their potentials and their rules for sites, and can miss the same path. These are calculated steps on ideal slabs, and no forecast of whether or where a film grows, even where the methods agree. A rule that we built on such steps called 22 of 50 published cases of selective deposition rightly (44%), where always saying “no selectivity” gets 25."], "members": [{"member": "AcOH [acetic acid]", "note": "Ru(EtCp)₂ → C₁₄H₁₇Ru* + H*, by C–H scission. Somewhere on its path inhibitors have moved across the face, with no barrier calculated for that.", "r²SCAN+rVV10": 1.48, "rev-vdW-DF2": 1.51, "optB88-vdW": 1.29}, {"member": "EtOH [ethanol]", "note": "Ru(EtCp)₂ → C₁₄H₁₇Ru* + H*, by C–H scission. Its product has a RuC₁₄H₁₇ with no bond to the face or the layer. Whether that would stay wasn't calculated. Somewhere on its path inhibitors have moved across the face, with no barrier calculated for that.", "r²SCAN+rVV10": 1.86, "rev-vdW-DF2": 2.22, "optB88-vdW": 1.95}, {"member": "Hacac [acetylacetone (enol)]", "note": "Ru(EtCp)₂ → C₁₄H₁₇Ru* + H*, by C–H scission. Somewhere on its path inhibitors have moved across the face, with no barrier calculated for that.", "r²SCAN+rVV10": 1.73, "rev-vdW-DF2": 1.62, "optB88-vdW": 1.41}, {"member": "SiMe₃(NMe₂) [(dimethylamino)trimethylsilane]", "note": "Ru(EtCp)₂ → C₁₄H₁₇Ru* + H*, by C–H scission. Somewhere on its path inhibitors have moved across the face, with no barrier calculated for that.", "r²SCAN+rVV10": 0.31, "rev-vdW-DF2": 0.27, "optB88-vdW": 0.02}, {"member": "aniline", "note": "Ru(EtCp)₂ → C₁₄H₁₇Ru* + H*, by C–H scission. Somewhere on its path inhibitors have moved across the face, with no barrier calculated for that.", "r²SCAN+rVV10": 0.44, "rev-vdW-DF2": 0.13, "optB88-vdW": -0.02}, {"member": "butanal", "note": "Ru(EtCp)₂ → C₁₄H₁₇Ru* + H*, by C–H scission. Its top is a constrained structure, and no saddle. Somewhere on its path inhibitors have moved across the face, with no barrier calculated for that.", "r²SCAN+rVV10": 3.85, "rev-vdW-DF2": 3.8, "optB88-vdW": 3.63}, {"member": "hexyne [3-hexyne]", "note": "Ru(EtCp)₂ → C₁₄H₁₇Ru* + H*, by C–H scission.", "r²SCAN+rVV10": 1.43, "rev-vdW-DF2": 1.46, "optB88-vdW": 1.26}]}, {"quantity": "the whole precursor's adsorption energy on the layer with one molecule missing, in eV", "methods_and_checks": ["Plane-wave PAW DFT on slabs in the DFT code. Learned potentials proposed the structures, r²SCAN+rVV10 converged them, and any other method is a single point on those. Energies have no zero-point terms. Each member has the fastest of its searched reactions, by transition-state theory at 250 °C and 10 Pa, so the sort can change along the series. A product can fall back until its by-product leaves, or until a further step uses it up, which is assumed to take a second. An H atom that splits off an arriving molecule on a metal is assumed not to return. The layer is one packing in a small periodic cell, on an ideal slab, and a missing molecule repeats in every cell. A real layer has a range of gaps, and boundaries and dirt, and can spread aside to make room. A co-reactant can also change it, as by hydrolysing a silane's remaining ligands. So these numbers don't say whether a real film grows. No barrier in a layer has been checked against a measurement. Forty cases on layers were searched again, from another seed and with twice the effort. In r²SCAN+rVV10, 76 bound states moved by 0.06 eV on average (5% of the binding), and three were lower by 0.2 to 0.9 eV. 126 reactions' tops moved by 0.15 eV (13% of their mean distance from the gas's level): 12 were lower by 0.2 to 1.3 eV, and 14 higher by 0.2 to 1.0. So the fastest rate at 250 °C moved over a hundredfold on 17 of 75 faces. Both searches share their potentials and their rules for sites, and can miss the same path. These are calculated steps on ideal slabs, and no forecast of whether or where a film grows, even where the methods agree. A rule that we built on such steps called 22 of 50 published cases of selective deposition rightly (44%), where always saying “no selectivity” gets 25."], "members": [{"member": "AcOH [acetic acid]", "r²SCAN+rVV10": -0.52, "rev-vdW-DF2": -0.6, "optB88-vdW": -0.82}, {"member": "EtOH [ethanol]", "r²SCAN+rVV10": -0.6, "rev-vdW-DF2": -0.47, "optB88-vdW": -0.77}, {"member": "Hacac [acetylacetone (enol)]", "r²SCAN+rVV10": -1.01, "rev-vdW-DF2": -0.84, "optB88-vdW": -1.15}, {"member": "SiMe₃(NMe₂) [(dimethylamino)trimethylsilane]", "r²SCAN+rVV10": -1.28, "rev-vdW-DF2": -1.13, "optB88-vdW": -1.5}, {"member": "aniline", "r²SCAN+rVV10": -1.24, "rev-vdW-DF2": -0.87, "optB88-vdW": -1.19}, {"member": "butanal", "r²SCAN+rVV10": -0.63, "rev-vdW-DF2": -0.61, "optB88-vdW": -0.89}, {"member": "hexyne [3-hexyne]", "r²SCAN+rVV10": -0.82, "rev-vdW-DF2": -0.72, "optB88-vdW": -1.0}]}, {"quantity": "the energy of the fastest reaction's top on the layer with one molecule missing, from the reactants, in eV", "methods_and_checks": ["Plane-wave PAW DFT on slabs in the DFT code. Learned potentials proposed the structures, r²SCAN+rVV10 converged them, and any other method is a single point on those. Energies have no zero-point terms. Each member has the fastest of its searched reactions, by transition-state theory at 250 °C and 10 Pa, so the sort can change along the series. A product can fall back until its by-product leaves, or until a further step uses it up, which is assumed to take a second. An H atom that splits off an arriving molecule on a metal is assumed not to return. The layer is one packing in a small periodic cell, on an ideal slab, and a missing molecule repeats in every cell. A real layer has a range of gaps, and boundaries and dirt, and can spread aside to make room. A co-reactant can also change it, as by hydrolysing a silane's remaining ligands. So these numbers don't say whether a real film grows. No barrier in a layer has been checked against a measurement. Forty cases on layers were searched again, from another seed and with twice the effort. In r²SCAN+rVV10, 76 bound states moved by 0.06 eV on average (5% of the binding), and three were lower by 0.2 to 0.9 eV. 126 reactions' tops moved by 0.15 eV (13% of their mean distance from the gas's level): 12 were lower by 0.2 to 1.3 eV, and 14 higher by 0.2 to 1.0. So the fastest rate at 250 °C moved over a hundredfold on 17 of 75 faces. Both searches share their potentials and their rules for sites, and can miss the same path. These are calculated steps on ideal slabs, and no forecast of whether or where a film grows, even where the methods agree. A rule that we built on such steps called 22 of 50 published cases of selective deposition rightly (44%), where always saying “no selectivity” gets 25."], "members": [{"member": "AcOH [acetic acid]", "note": "Ru(EtCp)₂ → C₁₄H₁₇Ru* + H*, by C–H scission.", "r²SCAN+rVV10": 0.89, "rev-vdW-DF2": 0.7, "optB88-vdW": 0.46}, {"member": "EtOH [ethanol]", "note": "Ru(EtCp)₂ → C₁₄H₁₇Ru* + H*, by C–H scission.", "r²SCAN+rVV10": 0.82, "rev-vdW-DF2": 0.91, "optB88-vdW": 0.7}, {"member": "Hacac [acetylacetone (enol)]", "note": "Ru(EtCp)₂ → C₁₄H₁₇Ru* + H*, by C–H scission. Somewhere on its path inhibitors have moved across the face, with no barrier calculated for that.", "r²SCAN+rVV10": -0.24, "rev-vdW-DF2": -0.09, "optB88-vdW": -0.4}, {"member": "SiMe₃(NMe₂) [(dimethylamino)trimethylsilane]", "note": "Ru(EtCp)₂ → Ru(EtCp)* + EtCp*. Its top is a constrained structure, and no saddle.", "r²SCAN+rVV10": -0.25, "rev-vdW-DF2": -0.04, "optB88-vdW": -0.25}, {"member": "aniline", "note": "Ru(EtCp)₂ → C₁₄H₁₇Ru* + H*, by C–H scission.", "r²SCAN+rVV10": -0.7, "rev-vdW-DF2": -0.58, "optB88-vdW": -0.71}, {"member": "butanal", "note": "Ru(EtCp)₂ → C₁₄H₁₇Ru* + H*, by C–H scission.", "r²SCAN+rVV10": 0.93, "rev-vdW-DF2": 1.19, "optB88-vdW": 0.94}, {"member": "hexyne [3-hexyne]", "note": "Ru(EtCp)₂ → C₁₄H₁₇Ru* + H*, by C–H scission.", "r²SCAN+rVV10": 0.2, "rev-vdW-DF2": 0.26, "optB88-vdW": 0.03}]}]}